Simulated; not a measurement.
{"series": "Ni clusters on bare monoclinic HfO₂(-111)", "what_changes": "the number of atoms", "about": "These values are gathered from the members' own records, and the series may have further members that aren't given here. A pair of members is compared in the methods that have both. The methods disagree on it if two put it in opposite orders, each by more than any stated margin, and it's otherwise too close to tell if one is within that margin. Signs are counted likewise. A percentage is null where the mean size is within the margin. Agreement between methods doesn't show that they're right.", "quantities": [{"quantity": "binding of the last atom, against a lone adatom, in eV", "methods_and_checks": ["Slab DFT in our DFT code, on the lowest flat and heaped clusters that a search with learned potentials and DFT found. Each semilocal method relaxed those, and any hybrid's or VASP's values are single points. A positive binding is a gain. One that breaks or much stretches a bond of the slab counts as reacted, and is used only where no other was found, or where most clusters react. A cluster is heaped if an atom sits on top of others, or stands over 1.2 Å above one and clearly further from the slab, so an upright one counts. Any other is called flat, and can be tilted, puckered or even three-dimensional. Either may be a saddle. This method missed our own marks against measurements. In r²SCAN+rVV10, dimers' binding on metals had a median error of 47% (0.09 eV; always guessing the measured median gives 34%), too strong in 6 of 14, with the right sign in 10 of 11 changes over 0.1 eV. Lone atoms' binding, nearly all on metals, had a median error of 26% (0.53 eV; always guessing the measured median gives 15%), too strong in 21 of 26, with the right sign in 48 of 62 changes over 0.1 eV. Whether the flat cluster of six is the lower gave the observed wetting in 50 of 59 pairs, and wrongly said 'wets' in 9 and 'does not wet' in 0, while guessing that metals alone are wetted gets 50. No nitride, silica or passivated face was among these. The search can miss a form's lowest cluster, and the slab, its mesh or a sheet's cell can be too small. A search of twice the effort from another seed, on 25 random pairs whose surface mostly stays intact, ended over 0.1 eV lower for 8 of 129 structures and as much higher for 1 (by at most 1.2 eV, or 11% of that one's binding against free atoms). It found 6 forms that the first hadn't, and missed 3. With a denser mesh (and a metal one layer thicker) or a wider sheet, the binding per atom of 12 clusters of four against free atoms moved by at most 0.09 eV (2%). Heaped less flat moved by at most 0.11 eV (10% of its mean size), but for one case whose new search missed the lowest heap, by 2.0 eV."], "members": [{"member": "2 atoms", "note": "Its own record lists doubts.", "r²SCAN+rVV10": 1.47, "PBEsol": 1.74, "rev-vdW-DF2": 1.72, "HSE06+D3(BJ)": 1.23}, {"member": "3 atoms", "note": "Its own record lists doubts.", "r²SCAN+rVV10": 1.2, "PBEsol": 1.61, "rev-vdW-DF2": 1.51}, {"member": "4 atoms", "note": "Its own record lists doubts.", "r²SCAN+rVV10": 1.38, "PBEsol": 2.02, "rev-vdW-DF2": 2.01}, {"member": "5 atoms", "note": "Its own record lists doubts.", "r²SCAN+rVV10": 1.66, "PBEsol": 2.2, "rev-vdW-DF2": 1.98}, {"member": "6 atoms", "note": "Its flat form's atoms differ in height by 1.0 Å, so that form isn't a level layer. Its own record lists doubts.", "r²SCAN+rVV10": 1.54, "PBEsol": 1.61, "rev-vdW-DF2": 1.58}], "agreement": {"margin": 0.05, "all methods": {"on_each_member's_sign": {"agree": 5, "disagree": 0}, "on_each_pair's_order": {"agree": 5, "disagree": 3, "too_close_to_tell": 2}}, "PBEsol against r²SCAN+rVV10": {"on_each_member's_sign": {"agree": 5, "disagree": 0}, "on_each_pair's_order": {"agree": 6, "disagree": 3, "too_close_to_tell": 1}, "mean_difference": 0.386, "mean_absolute_difference_as_percent_of_the_mean_size": 26.6, "mean_absolute_difference_in_changes_between_members_as_percent_of_their_mean_size": 130.6}, "rev-vdW-DF2 against r²SCAN+rVV10": {"on_each_member's_sign": {"agree": 5, "disagree": 0}, "on_each_pair's_order": {"agree": 6, "disagree": 3, "too_close_to_tell": 1}, "mean_difference": 0.31, "mean_absolute_difference_as_percent_of_the_mean_size": 21.4, "mean_absolute_difference_in_changes_between_members_as_percent_of_their_mean_size": 115.7}}}, {"quantity": "energy per atom over the bulk metal, in eV", "methods_and_checks": ["Slab DFT in our DFT code, on the lowest flat and heaped clusters that a search with learned potentials and DFT found. Each semilocal method relaxed those, and any hybrid's or VASP's values are single points. A positive binding is a gain. One that breaks or much stretches a bond of the slab counts as reacted, and is used only where no other was found, or where most clusters react. A cluster is heaped if an atom sits on top of others, or stands over 1.2 Å above one and clearly further from the slab, so an upright one counts. Any other is called flat, and can be tilted, puckered or even three-dimensional. Either may be a saddle. This method missed our own marks against measurements. In r²SCAN+rVV10, dimers' binding on metals had a median error of 47% (0.09 eV; always guessing the measured median gives 34%), too strong in 6 of 14, with the right sign in 10 of 11 changes over 0.1 eV. Lone atoms' binding, nearly all on metals, had a median error of 26% (0.53 eV; always guessing the measured median gives 15%), too strong in 21 of 26, with the right sign in 48 of 62 changes over 0.1 eV. Whether the flat cluster of six is the lower gave the observed wetting in 50 of 59 pairs, and wrongly said 'wets' in 9 and 'does not wet' in 0, while guessing that metals alone are wetted gets 50. No nitride, silica or passivated face was among these. The search can miss a form's lowest cluster, and the slab, its mesh or a sheet's cell can be too small. A search of twice the effort from another seed, on 25 random pairs whose surface mostly stays intact, ended over 0.1 eV lower for 8 of 129 structures and as much higher for 1 (by at most 1.2 eV, or 11% of that one's binding against free atoms). It found 6 forms that the first hadn't, and missed 3. With a denser mesh (and a metal one layer thicker) or a wider sheet, the binding per atom of 12 clusters of four against free atoms moved by at most 0.09 eV (2%). Heaped less flat moved by at most 0.11 eV (10% of its mean size), but for one case whose new search missed the lowest heap, by 2.0 eV."], "members": [{"member": "2 atoms", "note": "Its own record lists doubts.", "r²SCAN+rVV10": 1.94, "PBEsol": 2.19, "rev-vdW-DF2": 2.02}, {"member": "3 atoms", "note": "Its own record lists doubts.", "r²SCAN+rVV10": 1.78, "PBEsol": 1.94, "rev-vdW-DF2": 1.81}, {"member": "4 atoms", "note": "Its own record lists doubts.", "r²SCAN+rVV10": 1.66, "PBEsol": 1.72, "rev-vdW-DF2": 1.58}, {"member": "5 atoms", "note": "Its own record lists doubts.", "r²SCAN+rVV10": 1.53, "PBEsol": 1.55, "rev-vdW-DF2": 1.44}, {"member": "6 atoms", "note": "Its flat form's atoms differ in height by 1.0 Å, so that form isn't a level layer. Its own record lists doubts.", "r²SCAN+rVV10": 1.47, "PBEsol": 1.53, "rev-vdW-DF2": 1.42}], "agreement": {"margin": 0.04, "all methods": {"on_each_member's_sign": {"agree": 5, "disagree": 0}, "on_each_pair's_order": {"agree": 9, "disagree": 0, "too_close_to_tell": 1}}, "PBEsol against r²SCAN+rVV10": {"on_each_member's_sign": {"agree": 5, "disagree": 0}, "on_each_pair's_order": {"agree": 9, "disagree": 0, "too_close_to_tell": 1}, "mean_difference": 0.11, "mean_absolute_difference_as_percent_of_the_mean_size": 6.6, "mean_absolute_difference_in_changes_between_members_as_percent_of_their_mean_size": 47.1}, "rev-vdW-DF2 against r²SCAN+rVV10": {"on_each_member's_sign": {"agree": 5, "disagree": 0}, "on_each_pair's_order": {"agree": 9, "disagree": 0, "too_close_to_tell": 1}, "mean_difference": -0.022, "mean_absolute_difference_as_percent_of_the_mean_size": 3.9, "mean_absolute_difference_in_changes_between_members_as_percent_of_their_mean_size": 37.8}}}, {"quantity": "heaped less flat, for the whole cluster (positive if flat is lower), in eV", "methods_and_checks": ["Slab DFT in our DFT code, on the lowest flat and heaped clusters that a search with learned potentials and DFT found. Each semilocal method relaxed those, and any hybrid's or VASP's values are single points. A positive binding is a gain. One that breaks or much stretches a bond of the slab counts as reacted, and is used only where no other was found, or where most clusters react. A cluster is heaped if an atom sits on top of others, or stands over 1.2 Å above one and clearly further from the slab, so an upright one counts. Any other is called flat, and can be tilted, puckered or even three-dimensional. Either may be a saddle. This method missed our own marks against measurements. In r²SCAN+rVV10, dimers' binding on metals had a median error of 47% (0.09 eV; always guessing the measured median gives 34%), too strong in 6 of 14, with the right sign in 10 of 11 changes over 0.1 eV. Lone atoms' binding, nearly all on metals, had a median error of 26% (0.53 eV; always guessing the measured median gives 15%), too strong in 21 of 26, with the right sign in 48 of 62 changes over 0.1 eV. Whether the flat cluster of six is the lower gave the observed wetting in 50 of 59 pairs, and wrongly said 'wets' in 9 and 'does not wet' in 0, while guessing that metals alone are wetted gets 50. No nitride, silica or passivated face was among these. The search can miss a form's lowest cluster, and the slab, its mesh or a sheet's cell can be too small. A search of twice the effort from another seed, on 25 random pairs whose surface mostly stays intact, ended over 0.1 eV lower for 8 of 129 structures and as much higher for 1 (by at most 1.2 eV, or 11% of that one's binding against free atoms). It found 6 forms that the first hadn't, and missed 3. With a denser mesh (and a metal one layer thicker) or a wider sheet, the binding per atom of 12 clusters of four against free atoms moved by at most 0.09 eV (2%). Heaped less flat moved by at most 0.11 eV (10% of its mean size), but for one case whose new search missed the lowest heap, by 2.0 eV."], "members": [{"member": "3 atoms", "note": "Its own record lists doubts.", "r²SCAN+rVV10": 0.39, "rev-vdW-DF2": 0.12}, {"member": "4 atoms", "note": "Its own record lists doubts.", "r²SCAN+rVV10": -0.06, "PBEsol": -0.28, "rev-vdW-DF2": -0.38, "HSE06+D3(BJ)": 0.41}, {"member": "5 atoms", "note": "Its own record lists doubts.", "r²SCAN+rVV10": -0.34, "PBEsol": -0.81, "rev-vdW-DF2": -0.68}, {"member": "6 atoms", "note": "Its flat form's atoms differ in height by 1.0 Å, so that form isn't a level layer. Its own record lists doubts.", "r²SCAN+rVV10": -0.18, "PBEsol": -0.81, "rev-vdW-DF2": -0.76}], "agreement": {"margin": 0.05, "all methods": {"on_each_member's_sign": {"agree": 3, "disagree": 1}, "on_each_pair's_order": {"agree": 5, "disagree": 1}}, "rev-vdW-DF2 against r²SCAN+rVV10": {"on_each_member's_sign": {"agree": 4, "disagree": 0}, "on_each_pair's_order": {"agree": 5, "disagree": 1}, "mean_difference": -0.378, "mean_absolute_difference_as_percent_of_the_mean_size": 155.7, "mean_absolute_difference_in_changes_between_members_as_percent_of_their_mean_size": 41.1}, "PBEsol against r²SCAN+rVV10": {"on_each_member's_sign": {"agree": 3, "disagree": 0}, "on_each_pair's_order": {"agree": 2, "disagree": 0, "too_close_to_tell": 1}, "mean_difference": -0.44, "mean_absolute_difference_as_percent_of_the_mean_size": 227.6, "mean_absolute_difference_in_changes_between_members_as_percent_of_their_mean_size": 146.4}}}]}